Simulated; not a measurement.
{"material": "R-3m Al₄C₃(0001) on Fm-3m CrN(100)", "family": "junctions of semiconductors and insulators", "design": {"substrate": "CrN", "film": "Al4C3", "fit": 1}, "method": "One abrupt interface between two stoichiometric slabs in vacuum, at 0 K, with the film strained to the substrate. Indices are on the axes of each space group's standard setting. Each crystal was relaxed beforehand in r²SCAN+rVV10 in VASP. The learned potential PET-MAD ranked its faces and endings, and with D3 chose the arrangement, and but for magnetic metals and some other magnets set the film's thinning and inner displacements and each slab's far face, which DFT holds as they are. r²SCAN+rVV10 in our DFT code (PAW, 480 eV, dipole correction) relaxed up to 6 Å on each side of the interface, and the same atoms of each slab alone, for up to three pairs of endings. The values are those of the pair with the highest work of separation less the cost of its two cuts, which is the potential's less what the bare slabs gain in DFT. Band edges are those of the unstrained bulk crystals in HSE06, plus any spin–orbit shift from r²SCAN in VASP, lined up by the atoms' potentials in each slab's middle, and followed to the interface along any field there.", "check_against_measurements": {"summary": "The valence offsets were compared with published measurements on 103 pairs, whatever face was measured, and the conduction offsets on 40, many of them derived from measured gaps. They were 0.91 and 0.93 eV off (root mean square). Half of the valence offsets were within 0.38 eV, but 19 missed by over 1 eV, and the worst by 3.9 eV. Sorted afterwards, those with a face that is said to be made neutral by a partly filled plane, or with a warning of a field, did no better than predicting no change, and those with a gap of over 6 eV were about 1.2 eV off. The work and the dipole are unchecked. About a fifth of the library was added after this comparison: most of its magnets, ordered alloys and semimetals, every crystal of over 24 atoms, and those with Pr, Nd or a noble gas.", "properties": {"valence offset": {"bar": "missed, with a mean error in a change of 0.92 eV, against a bar of 0.35 and 1.76 for predicting no change", "least_change_taken_as_resolved": "0.95 eV"}, "conduction offset": {"bar": "missed, with a mean error in a change of 0.70 eV, against a bar of 0.35 and 1.42 for predicting no change", "least_change_taken_as_resolved": "0.95 eV"}}}, "known_limit": "Our DFT code often warns that a k-mesh, which is shifted off Γ, lacks the crystal's symmetry. For 107 bulk crystals with that warning, the HSE06 gaps were within 0.1 eV of VASP's. Its effect on the slabs is untested.", "warnings": ["Real CrN has another antiferromagnetic order than this one.", "HSE06 can miss a magnet's gap by over 1 eV. It makes those of iron(III)'s and chromium(III)'s oxides too wide, and those of manganese(II)'s compounds too narrow.", "Nothing tests how far the two crystals would react in time, or whether this interface could be grown. Other faces, endings or oxygen contents can give very different values."], "caution": "Some of these results are doubtful; see the notes after them.", "substrate": {"formula": "CrN", "space_group": "Fm-3m", "lattice_lengths_A": [4.15, 4.15, 4.15], "face": "(100)", "cells_in_the_ending": 1, "outer_planes_before_relaxing": "Cr₂N₂, Cr₂N₂ at 2.1 Å", "on_the_relaxed_bare_face": "each element's outermost atom lies at a depth of 0.0 Å for N and 0.1 Å for Cr", "space_group_note": "The group is that without the spins. The cell was relaxed in a magnetic order of lower symmetry.", "hse06_gap_eV": 1.62, "r2scan_rvv10_gap_without_spin_orbit_coupling_eV": 0.29, "spin_orbit_coupling_included": false, "bare_ionisation_energy_eV": 4.9, "bare_electron_affinity_eV": 3.28}, "film": {"formula": "Al4C3", "space_group": "R-3m", "lattice_lengths_A": [3.33, 3.33, 24.898], "face": "(0001)", "cells_in_the_ending": 1, "outer_planes_before_relaxing": "Al, C at 0.3 Å, Al at 2.2 Å", "on_the_relaxed_bare_face": "each element's outermost atom lies at a depth of 0.0 Å for Al and 0.2 Å for C", "note": "The lattice lengths are the unstrained crystal's, and the bare levels the strained film's.", "hse06_gap_eV": 2.14, "r2scan_rvv10_gap_without_spin_orbit_coupling_eV": 1.67, "spin_orbit_coupling_included": false, "bare_ionisation_energy_eV": 4.86, "bare_electron_affinity_eV": 2.71}, "fit": "7 cells of Al₄C₃(0001) on 4 of CrN(100), with [10-10] along [011], in 68.8 Å² and 323 atoms; the film is strained by +3.5% and −1.1% in the plane and −0.2% along its normal", "values": {"valence_offset_eV": -0.33, "conduction_offset_eV": 0.2, "work_of_separation_J_per_m2": 2.05, "shortest_distance_across_A": 2.01, "interface_dipole_eV": -0.37, "alignment": "straddling (type I), with the lower conduction edge in CrN and the higher valence edge in CrN"}, "standard_errors": {}, "definitions": {"valence_offset_eV": "The film's valence edge less the substrate's.", "conduction_offset_eV": "The film's conduction edge less the substrate's.", "work_of_separation_J_per_m2": "The energy to part the interface into two relaxed slabs, with the film still strained.", "shortest_distance_across_A": "The shortest distance between an atom of the substrate and one of the film.", "interface_dipole_eV": "How far joining raises the film's levels against the substrate's, from where a common vacuum level puts them."}, "search": ["the learned potential PET-MAD, with D3's dispersion, relaxed 32 placings, and has a work of separation of 1.44 J/m² for this one", "CrN ends, before relaxing and in one cell of its face, in Cr₂N₂, Cr₂N₂ at 2.1 Å", "Al₄C₃ ends, before relaxing and in one cell of its face, in Al, C at 0.3 Å, Al at 2.2 Å", "the potential has no spin, and was given Al in place of Cr", "in the search, magnetic CrN kept its bulk's structure throughout"], "other_endings": [], "bonding": "shortest distance across 2.01 Å (Al–N, the film's atom first); contacts within 1.17 times their covalent radii and 0.7 Å of both atoms' shortest: Al–N 7.3 per nm² at 2.01–2.10 Å, C–Cr 8.7 per nm² at 2.34–2.49 Å, Al–Cr 14.5 per nm² at 2.58–2.76 Å", "magnetism": ["bulk CrN is antiferromagnetic, with 2.8 µB on Cr, which came lowest from 3 collinear starts in VASP's r²SCAN before it was relaxed, by 23 meV for each magnetic atom; longer and non-collinear orders weren't tried, and the real crystal's may differ", "in our DFT code's spheres, which differ from VASP's, its magnetic atoms nearest the interface have 2.2 to 2.3 µB on Cr, against 2.3 µB on Cr at the bare face; inside the slab they have 2.3 to 2.4 µB on Cr", "CrN's cells are counted as magnetic ones, and its slab's moments needn't cancel", "with spins started as in the bulk, the joined cell has 0.0 µB, and its parts 0.0"], "moments_of_the_structures_atoms_bohr_magnetons": [2.42, -0.0, -2.42, 0.0, 2.35, 0.04, -2.35, -0.04, 2.37, -0.0, -2.37, 0.0, 2.36, -0.0, -2.36, 0.0, 2.36, 0.0, -2.36, -0.0, 2.36, 0.0, -2.37, -0.0, 2.37, -0.0, -2.37, -0.0, 2.36, -0.0, -2.37, -0.0, 2.37, -0.0, -2.37, 0.0, 2.36, -0.01, -2.35, 0.01, 2.26, -0.01, -2.33, 0.03, 2.42, -0.0, -2.42, 0.0, 2.35, 0.04, -2.35, -0.04, 2.37, -0.0, -2.37, 0.0, 2.36, -0.0, -2.36, 0.0, 2.36, 0.0, -2.36, -0.0, 2.36, 0.0, -2.36, -0.0, 2.37, 0.0, -2.37, -0.0, 2.35, -0.0, -2.37, -0.0, 2.36, -0.0, -2.36, 0.0, 2.35, -0.01, -2.31, -0.0, 2.31, 0.05, -2.33, -0.03, 2.42, -0.0, -2.42, 0.0, 2.35, 0.04, -2.35, -0.04, 2.37, -0.0, -2.37, 0.0, 2.36, -0.0, -2.36, 0.0, 2.36, 0.0, -2.36, -0.0, 2.36, 0.0, -2.37, -0.0, 2.37, 0.0, -2.36, -0.0, 2.36, 0.0, -2.35, -0.0, 2.35, -0.0, -2.35, 0.0, 2.33, -0.01, -2.34, 0.01, 2.27, 0.02, -2.24, 0.0, 2.42, -0.0, -2.42, 0.0, 2.35, 0.04, -2.35, -0.04, 2.37, -0.0, -2.37, 0.0, 2.36, -0.0, -2.36, 0.0, 2.36, 0.0, -2.36, -0.0, 2.36, 0.0, -2.36, -0.0, 2.37, 0.0, -2.37, -0.0, 2.34, 0.0, -2.32, 0.0, 2.34, 0.01, -2.35, -0.01, 2.23, -0.0, -2.29, 0.02, 2.34, -0.02, -2.3, -0.02, 0.0, -0.0, 0.0, -0.0, -0.0, -0.0, -0.0, -0.0, 0.0, -0.0, 0.0, -0.0, -0.0, 0.0, 0.0, 0.0, -0.0, -0.0, 0.0, 0.03, 0.0, -0.0, -0.0, -0.0, 0.0, 0.0, 0.0, -0.0, 0.0, -0.0, -0.0, 0.0, -0.0, -0.0, -0.0, -0.0, -0.0, -0.0, 0.01, -0.0, -0.01, 0.0, 0.0, -0.0, 0.0, 0.0, -0.0, -0.0, -0.0, 0.0, 0.0, 0.0, 0.0, -0.0, -0.0, -0.0, 0.0, -0.0, -0.0, -0.01, 0.0, 0.01, -0.0, 0.0, -0.0, 0.0, 0.0, 0.0, 0.0, 0.0, -0.0, -0.0, 0.0, -0.0, 0.0, 0.0, -0.0, 0.0, -0.0, 0.0, -0.0, -0.0, -0.01, -0.0, -0.0, -0.0, -0.0, 0.0, 0.0, 0.0, -0.0, -0.0, -0.0, 0.0, -0.0, 0.0, 0.0, -0.0, -0.0, -0.0, -0.0, 0.0, -0.0, -0.02, -0.0, 0.0, 0.0, -0.0, 0.0, -0.0, 0.0, 0.0, -0.0, -0.0, 0.0, -0.0, -0.0, -0.0, 0.0, -0.0, 0.0, 0.0, 0.0, -0.0, -0.02, 0.0, -0.0, -0.0, 0.0, 0.0, 0.0, -0.0, 0.0, -0.0, 0.0, -0.0, -0.0, 0.0, 0.0, 0.0, 0.0, 0.0, 0.0, -0.0, 0.0, 0.02, -0.0], "structure": {"cell_A": [[-5.971, 0.0, 0.0], [-2.985, -11.531, 0.0], [0.0, 0.0, 60.48]], "symbols": "Cr N Cr N Cr N Cr N Cr N Cr N Cr N Cr N Cr N Cr N Cr N Cr N Cr N Cr N Cr N Cr N Cr N Cr N Cr N Cr N Cr N Cr N Cr N Cr N Cr N Cr N Cr N Cr N Cr N Cr N Cr N Cr N Cr N Cr N Cr N Cr N Cr N Cr N Cr N Cr N Cr N Cr N Cr N Cr N Cr N Cr N Cr N Cr N Cr N Cr N Cr N Cr N Cr N Cr N Cr N Cr N Cr N Cr N Cr N Cr N Cr N Cr N Cr N Cr N Cr N Cr N Cr N Cr N Cr N Cr N Cr N Cr N Cr N Cr N Cr N Cr N Cr N Cr N Cr N Cr N Cr N Cr N Cr N Cr N Cr N Cr N Cr N Cr N Al C Al C Al C Al Al C Al C Al C Al Al C Al C Al C Al Al C Al C Al C Al Al C Al C Al C Al Al C Al C Al C Al Al C Al C Al C Al Al C Al C Al C Al Al C Al C Al C Al Al C Al C Al C Al Al C Al C Al C Al Al C Al C Al C Al Al C Al C Al C Al Al C Al C Al C Al Al C Al C Al C Al Al C Al C Al C Al Al C Al C Al C Al Al C Al C Al C Al Al C Al C Al C Al Al C Al C Al C Al Al C Al C Al C Al", "substrate_atoms": 176, "positions_from_the_learned_potential_A": [[-2.99, -3.93, 7.34], [-4.48, -2.49, 7.34], [-2.99, -1.04, 7.34], [-4.48, -5.37, 7.34], [-4.48, -2.38, 9.41], [-2.99, -0.94, 9.41], [-4.48, -5.26, 9.41], [-2.99, -3.82, 9.41], [-2.99, -0.84, 11.49], [-4.48, -5.16, 11.49], [-2.99, -3.72, 11.49], [-4.48, -2.28, 11.49], [-4.48, -5.05, 13.56], [-2.99, -3.61, 13.56], [-4.48, -2.17, 13.56], [-2.99, -0.73, 13.56], [-2.99, -3.51, 15.63], [-4.48, -2.07, 15.63], [-2.99, -0.63, 15.63], [-4.48, -4.95, 15.63], [-4.48, -1.96, 17.7], [-2.99, -0.52, 17.7], [-4.48, -4.85, 17.7], [-2.99, -3.4, 17.7], [-2.99, -0.42, 19.78], [-4.48, -4.74, 19.78], [-2.99, -3.3, 19.78], [-4.48, -1.86, 19.78], [-4.48, -4.64, 21.85], [-2.99, -3.2, 21.85], [-4.48, -1.75, 21.85], [-2.99, -0.31, 21.85], [-2.99, -3.09, 23.92], [-4.48, -1.65, 23.92], [-2.99, -0.21, 23.92], [-4.48, -4.53, 23.92], [-4.48, -1.55, 25.99], [-2.99, -0.1, 25.99], [-4.48, -4.43, 25.99], [-2.99, -2.99, 25.99], [-5.97, -5.77, 28.07], [-4.48, -4.32, 28.07], [-5.97, -2.88, 28.07], [-4.48, -1.44, 28.07], [-5.97, -3.93, 7.34], [-1.49, -2.49, 7.34], [-5.97, -1.04, 7.34], [-1.49, -5.37, 7.34], [-1.49, -2.38, 9.41], [-5.97, -0.94, 9.41], [-1.49, -5.26, 9.41], [-5.97, -3.82, 9.41], [-5.97, -0.84, 11.49], [-1.49, -5.16, 11.49], [-5.97, -3.72, 11.49], [-1.49, -2.28, 11.49], [-1.49, -5.05, 13.56], [-5.97, -3.61, 13.56], [-1.49, -2.17, 13.56], [-5.97, -0.73, 13.56], [-5.97, -3.51, 15.63], [-1.49, -2.07, 15.63], [-5.97, -0.63, 15.63], [-1.49, -4.95, 15.63], [-1.49, -1.96, 17.7], [-5.97, -0.52, 17.7], [-1.49, -4.85, 17.7], [-5.97, -3.4, 17.7], [-5.97, -0.42, 19.78], [-1.49, -4.74, 19.78], [-5.97, -3.3, 19.78], [-1.49, -1.86, 19.78], [-1.49, -4.64, 21.85], [-5.97, -3.2, 21.85], [-1.49, -1.75, 21.85], [-5.97, -0.31, 21.85], [-5.97, -3.09, 23.92], [-1.49, -1.65, 23.92], [-5.97, -0.21, 23.92], [-1.49, -4.53, 23.92], [-1.49, -1.55, 25.99], [-5.97, -0.1, 25.99], [-1.49, -4.43, 25.99], [-5.97, -2.99, 25.99], [-2.99, -5.77, 28.07], [-1.49, -4.32, 28.07], [-2.99, -2.88, 28.07], [-1.49, -1.44, 28.07], [-2.99, -9.69, 7.34], [-4.48, -8.25, 7.34], [-2.99, -6.81, 7.34], [-4.48, -11.13, 7.34], [-4.48, -8.15, 9.41], [-2.99, -6.7, 9.41], [-4.48, -11.03, 9.41], [-2.99, -9.59, 9.41], [-2.99, -6.6, 11.49], [-4.48, -10.92, 11.49], [-2.99, -9.48, 11.49], [-4.48, -8.04, 11.49], [-4.48, -10.82, 13.56], [-2.99, -9.38, 13.56], [-4.48, -7.94, 13.56], [-2.99, -6.5, 13.56], [-2.99, -9.27, 15.63], [-4.48, -7.83, 15.63], [-2.99, -6.39, 15.63], [-4.48, -10.72, 15.63], [-4.48, -7.73, 17.7], [-2.99, -6.29, 17.7], [-4.48, -10.61, 17.7], [-2.99, -9.17, 17.7], [-2.99, -6.18, 19.78], [-4.48, -10.51, 19.78], [-2.99, -9.07, 19.78], [-4.48, -7.62, 19.78], [-4.48, -10.4, 21.85], [-2.99, -8.96, 21.85], [-4.48, -7.52, 21.85], [-2.99, -6.08, 21.85], [-2.99, -8.86, 23.92], [-4.48, -7.42, 23.92], [-2.99, -5.97, 23.92], [-4.48, -10.3, 23.92], [-4.48, -7.31, 25.99], [-2.99, -5.87, 25.99], [-4.48, -10.19, 25.99], [-2.99, -8.75, 25.99], [-5.97, -11.53, 28.07], [-4.48, -10.09, 28.07], [-5.97, -8.65, 28.07], [-4.48, -7.21, 28.07], [-5.97, -9.69, 7.34], [-7.46, -8.25, 7.34], [-5.97, -6.81, 7.34], [-7.46, -11.13, 7.34], [-7.46, -8.15, 9.41], [-5.97, -6.7, 9.41], [-7.46, -11.03, 9.41], [-5.97, -9.59, 9.41], [-5.97, -6.6, 11.49], [-7.46, -10.92, 11.49], [-5.97, -9.48, 11.49], [-7.46, -8.04, 11.49], [-7.46, -10.82, 13.56], [-5.97, -9.38, 13.56], [-7.46, -7.94, 13.56], [-5.97, -6.5, 13.56], [-5.97, -9.27, 15.63], [-7.46, -7.83, 15.63], [-5.97, -6.39, 15.63], [-7.46, -10.72, 15.63], [-7.46, -7.73, 17.7], [-5.97, -6.29, 17.7], [-7.46, -10.61, 17.7], [-5.97, -9.17, 17.7], [-5.97, -6.18, 19.78], [-7.46, -10.51, 19.78], [-5.97, -9.07, 19.78], [-7.46, -7.62, 19.78], [-7.46, -10.4, 21.85], [-5.97, -8.96, 21.85], [-7.46, -7.52, 21.85], [-5.97, -6.08, 21.85], [-5.97, -8.86, 23.92], [-7.46, -7.42, 23.92], [-5.97, -5.97, 23.92], [-7.46, -10.3, 23.92], [-7.46, -7.31, 25.99], [-5.97, -5.87, 25.99], [-7.46, -10.19, 25.99], [-5.97, -8.75, 25.99], [0.0, 0.0, 28.07], [-7.46, -10.09, 28.07], [-2.99, -8.65, 28.07], [-7.46, -7.21, 28.07], [-6.06, -3.85, 53.14], [-4.1, -3.85, 52.92], [-4.08, -3.86, 50.98], [-6.11, -3.86, 49.97], [-5.14, -5.5, 49.0], [-5.13, -5.5, 47.09], [-6.16, -3.85, 46.75], [-5.12, -5.5, 44.94], [-6.15, -3.85, 44.61], [-6.11, -3.85, 42.69], [-5.14, -5.5, 41.7], [-7.15, -5.5, 40.71], [-7.12, -5.5, 38.8], [-5.16, -5.5, 38.47], [-4.12, -7.15, 36.66], [-5.15, -5.5, 36.32], [-5.13, -5.49, 34.42], [-4.17, -3.87, 33.44], [-6.18, -3.77, 32.45], [-6.21, -3.72, 30.52], [-1.31, -2.04, 30.2], [-3.07, -5.5, 53.14], [-7.08, -5.5, 52.92], [-7.06, -5.5, 50.98], [-3.12, -5.5, 49.97], [-2.16, -7.15, 49.0], [-2.14, -7.15, 47.09], [-3.17, -5.5, 46.75], [-2.13, -7.15, 44.94], [-3.16, -5.5, 44.61], [-3.12, -5.5, 42.69], [-2.15, -7.15, 41.7], [-4.17, -7.15, 40.71], [-4.13, -7.15, 38.8], [-2.18, -7.15, 38.47], [-7.11, -8.79, 36.66], [-2.17, -7.15, 36.32], [-2.17, -7.15, 34.41], [-7.16, -5.48, 33.41], [-3.25, -5.54, 32.41], [-3.22, -5.57, 30.49], [-4.3, -3.98, 30.15], [-3.07, -8.8, 53.14], [-7.08, -8.8, 52.92], [-7.06, -8.8, 50.98], [-3.12, -8.8, 49.97], [-8.13, -10.45, 49.0], [-8.11, -10.44, 47.09], [-3.17, -8.8, 46.75], [-8.1, -10.44, 44.94], [-3.16, -8.79, 44.61], [-3.12, -8.79, 42.69], [-8.12, -10.44, 41.7], [-4.17, -10.44, 40.71], [-4.13, -10.44, 38.8], [-8.15, -10.44, 38.47], [-4.12, -0.56, 36.66], [-8.14, -10.44, 36.32], [-8.13, -10.44, 34.41], [-7.16, -8.81, 33.4], [-3.26, -8.78, 32.41], [-3.23, -8.77, 30.49], [-4.3, -7.17, 30.13], [-6.06, -7.15, 53.14], [-4.1, -7.15, 52.92], [-4.08, -7.15, 50.98], [-6.11, -7.15, 49.97], [-5.14, -8.8, 49.0], [-5.13, -8.8, 47.09], [-6.16, -7.15, 46.75], [-5.12, -8.79, 44.94], [-6.15, -7.15, 44.61], [-6.11, -7.15, 42.69], [-5.14, -8.79, 41.7], [-7.15, -8.79, 40.71], [-7.12, -8.8, 38.8], [-5.16, -8.8, 38.47], [-4.12, -10.44, 36.66], [-5.15, -8.79, 36.32], [-5.13, -8.81, 34.42], [-4.17, -7.15, 33.46], [-6.18, -7.13, 32.48], [-6.21, -7.12, 30.57], [-7.26, -5.39, 30.35], [-6.06, -0.56, 53.14], [-4.1, -0.56, 52.92], [-4.08, -0.56, 50.98], [-6.11, -0.56, 49.97], [-5.14, -2.21, 49.0], [-5.13, -2.21, 47.09], [-0.19, -0.56, 46.75], [-5.12, -2.2, 44.94], [-0.17, -0.56, 44.61], [-6.11, -0.56, 42.69], [-5.14, -2.21, 41.7], [-1.18, -2.21, 40.71], [-1.15, -2.21, 38.8], [-5.16, -2.21, 38.47], [-4.12, -3.85, 36.66], [-5.15, -2.2, 36.32], [-5.13, -2.19, 34.41], [-4.17, -0.59, 33.43], [-0.23, -0.49, 32.41], [-0.24, -0.45, 30.49], [-4.3, -10.35, 30.14], [-6.06, -10.44, 53.14], [-4.1, -10.44, 52.92], [-4.08, -10.45, 50.98], [-6.11, -10.45, 49.97], [-2.16, -0.56, 49.0], [-2.14, -0.56, 47.09], [-6.16, -10.44, 46.75], [-2.13, -0.56, 44.94], [-6.15, -10.44, 44.61], [-6.11, -10.44, 42.69], [-2.15, -0.56, 41.7], [-4.17, -0.56, 40.71], [-4.13, -0.56, 38.8], [-2.18, -0.56, 38.47], [-1.14, -2.2, 36.66], [-2.17, -0.56, 36.32], [-2.14, -0.59, 34.41], [-4.17, -10.43, 33.45], [-6.18, -10.52, 32.46], [-6.21, -10.56, 30.54], [-7.26, -8.85, 30.39], [-3.07, -2.21, 53.14], [-1.11, -2.21, 52.92], [-1.09, -2.21, 50.98], [-3.12, -2.21, 49.97], [-2.16, -3.86, 49.0], [-2.14, -3.85, 47.09], [-3.17, -2.21, 46.75], [-2.13, -3.85, 44.94], [-3.16, -2.2, 44.61], [-3.12, -2.21, 42.69], [-2.15, -3.85, 41.7], [-4.17, -3.85, 40.71], [-4.13, -3.85, 38.8], [-2.18, -3.85, 38.47], [-7.11, -5.5, 36.66], [-2.17, -3.85, 36.32], [-2.15, -3.87, 34.41], [-1.19, -2.18, 33.43], [-3.21, -2.29, 32.42], [-3.22, -2.35, 30.5], [-4.3, -0.73, 30.24]], "relaxed_positions_A": [[-2.99, -3.93, 7.34], [-4.48, -2.49, 7.34], [-2.99, -1.04, 7.34], [-4.48, -5.37, 7.34], [-4.48, -2.38, 9.41], [-2.99, -0.94, 9.41], [-4.48, -5.26, 9.41], [-2.99, -3.82, 9.41], [-2.99, -0.84, 11.49], [-4.48, -5.16, 11.49], [-2.99, -3.72, 11.49], [-4.48, -2.28, 11.49], [-4.48, -5.05, 13.56], [-2.99, -3.61, 13.56], [-4.48, -2.17, 13.56], [-2.99, -0.73, 13.56], [-2.99, -3.51, 15.63], [-4.48, -2.07, 15.63], [-2.99, -0.63, 15.63], [-4.48, -4.95, 15.63], [-4.48, -1.96, 17.7], [-2.99, -0.52, 17.7], [-4.48, -4.85, 17.7], [-2.99, -3.4, 17.7], [-2.99, -0.42, 19.78], [-4.48, -4.74, 19.78], [-2.99, -3.3, 19.78], [-4.48, -1.86, 19.78], [-4.48, -4.64, 21.85], [-2.99, -3.2, 21.85], [-4.48, -1.75, 21.85], [-2.99, -0.31, 21.85], [-2.98, -3.09, 23.93], [-4.48, -1.65, 23.93], [-2.98, -0.21, 23.92], [-4.48, -4.53, 23.92], [-4.48, -1.53, 26.02], [-2.98, -0.11, 26.02], [-4.47, -4.42, 26.0], [-2.98, -2.99, 26.02], [-5.99, -5.9, 27.99], [-4.46, -4.31, 28.08], [-6.0, -3.01, 28.09], [-4.47, -1.37, 28.09], [-5.97, -3.93, 7.34], [-1.49, -2.49, 7.34], [-5.97, -1.04, 7.34], [-1.49, -5.37, 7.34], [-1.49, -2.38, 9.41], [-5.97, -0.94, 9.41], [-1.49, -5.26, 9.41], [-5.97, -3.82, 9.41], [-5.97, -0.84, 11.49], [-1.49, -5.16, 11.49], [-5.97, -3.72, 11.49], [-1.49, -2.28, 11.49], [-1.49, -5.05, 13.56], [-5.97, -3.61, 13.56], [-1.49, -2.17, 13.56], [-5.97, -0.73, 13.56], [-5.97, -3.51, 15.63], [-1.49, -2.07, 15.63], [-5.97, -0.63, 15.63], [-1.49, -4.95, 15.63], [-1.49, -1.96, 17.7], [-5.97, -0.52, 17.7], [-1.49, -4.85, 17.7], [-5.97, -3.4, 17.7], [-5.97, -0.42, 19.78], [-1.49, -4.74, 19.78], [-5.97, -3.3, 19.78], [-1.49, -1.86, 19.78], [-1.49, -4.64, 21.85], [-5.97, -3.2, 21.85], [-1.49, -1.75, 21.85], [-5.97, -0.31, 21.85], [-5.97, -3.09, 23.93], [-1.49, -1.65, 23.93], [-5.97, -0.22, 23.92], [-1.49, -4.53, 23.91], [-1.49, -1.56, 26.03], [-5.97, -0.11, 26.01], [-1.5, -4.44, 26.0], [-5.97, -2.99, 26.03], [-2.99, -5.75, 28.06], [-1.49, -4.4, 28.03], [-3.02, -2.8, 28.09], [-1.48, -1.49, 28.09], [-2.99, -9.69, 7.34], [-4.48, -8.25, 7.34], [-2.99, -6.81, 7.34], [-4.48, -11.13, 7.34], [-4.48, -8.15, 9.41], [-2.99, -6.7, 9.41], [-4.48, -11.03, 9.41], [-2.99, -9.59, 9.41], [-2.99, -6.6, 11.49], [-4.48, -10.92, 11.49], [-2.99, -9.48, 11.49], [-4.48, -8.04, 11.49], [-4.48, -10.82, 13.56], [-2.99, -9.38, 13.56], [-4.48, -7.94, 13.56], [-2.99, -6.5, 13.56], [-2.99, -9.27, 15.63], [-4.48, -7.83, 15.63], [-2.99, -6.39, 15.63], [-4.48, -10.72, 15.63], [-4.48, -7.73, 17.7], [-2.99, -6.29, 17.7], [-4.48, -10.61, 17.7], [-2.99, -9.17, 17.7], [-2.99, -6.18, 19.78], [-4.48, -10.51, 19.78], [-2.99, -9.07, 19.78], [-4.48, -7.62, 19.78], [-4.48, -10.4, 21.85], [-2.99, -8.96, 21.85], [-4.48, -7.52, 21.85], [-2.99, -6.08, 21.85], [-2.98, -8.87, 23.9], [-4.48, -7.42, 23.91], [-2.98, -5.97, 23.91], [-4.48, -10.3, 23.92], [-4.46, -7.31, 25.96], [-2.99, -5.87, 25.98], [-4.47, -10.2, 25.99], [-2.99, -8.75, 25.97], [-6.0, -11.36, 28.05], [-4.46, -10.08, 28.06], [-5.98, -8.56, 27.94], [-4.45, -7.21, 28.03], [-5.97, -9.69, 7.34], [-7.46, -8.25, 7.34], [-5.97, -6.81, 7.34], [-7.46, -11.13, 7.34], [-7.46, -8.15, 9.41], [-5.97, -6.7, 9.41], [-7.46, -11.03, 9.41], [-5.97, -9.59, 9.41], [-5.97, -6.6, 11.49], [-7.46, -10.92, 11.49], [-5.97, -9.48, 11.49], [-7.46, -8.04, 11.49], [-7.46, -10.82, 13.56], [-5.97, -9.38, 13.56], [-7.46, -7.94, 13.56], [-5.97, -6.5, 13.56], [-5.97, -9.27, 15.63], [-7.46, -7.83, 15.63], [-5.97, -6.39, 15.63], [-7.46, -10.72, 15.63], [-7.46, -7.73, 17.7], [-5.97, -6.29, 17.7], [-7.46, -10.61, 17.7], [-5.97, -9.17, 17.7], [-5.97, -6.18, 19.78], [-7.46, -10.51, 19.78], [-5.97, -9.07, 19.78], [-7.46, -7.62, 19.78], [-7.46, -10.4, 21.85], [-5.97, -8.96, 21.85], [-7.46, -7.52, 21.85], [-5.97, -6.08, 21.85], [-5.97, -8.86, 23.9], [-7.46, -7.42, 23.87], [-5.97, -5.97, 23.91], [-7.46, -10.3, 23.89], [-7.48, -7.31, 25.93], [-5.96, -5.87, 25.99], [-7.47, -10.18, 25.97], [-5.96, -8.76, 25.98], [-0.02, -0.03, 28.08], [-7.47, -10.03, 27.96], [-2.98, -8.65, 28.07], [-7.49, -7.22, 27.89], [-6.05, -3.84, 53.03], [-4.09, -3.84, 52.81], [-4.07, -3.85, 50.87], [-6.1, -3.85, 49.86], [-5.14, -5.49, 48.89], [-5.12, -5.49, 46.97], [-6.15, -3.84, 46.64], [-5.11, -5.49, 44.83], [-6.14, -3.84, 44.5], [-6.1, -3.84, 42.58], [-5.13, -5.49, 41.59], [-7.15, -5.49, 40.6], [-7.11, -5.49, 38.69], [-5.16, -5.49, 38.36], [-4.12, -7.14, 36.55], [-5.15, -5.49, 36.21], [-5.13, -5.47, 34.3], [-4.17, -3.86, 33.33], [-6.19, -3.74, 32.32], [-6.2, -3.66, 30.41], [-1.32, -1.99, 30.09], [-3.07, -5.49, 53.03], [-7.08, -5.49, 52.81], [-7.06, -5.49, 50.87], [-3.12, -5.49, 49.86], [-2.15, -7.14, 48.89], [-2.14, -7.14, 46.97], [-3.17, -5.49, 46.64], [-2.13, -7.14, 44.83], [-3.16, -5.49, 44.5], [-3.12, -5.49, 42.58], [-2.15, -7.14, 41.59], [-4.16, -7.14, 40.6], [-4.13, -7.14, 38.69], [-2.17, -7.14, 38.36], [-7.1, -8.78, 36.55], [-2.16, -7.14, 36.21], [-2.15, -7.13, 34.29], [-7.15, -5.47, 33.29], [-3.23, -5.52, 32.31], [-3.21, -5.56, 30.39], [-4.3, -3.98, 30.07], [-3.07, -8.79, 53.03], [-7.08, -8.79, 52.81], [-7.06, -8.79, 50.87], [-3.12, -8.79, 49.86], [-8.12, -10.44, 48.89], [-8.11, -10.43, 46.97], [-3.17, -8.78, 46.64], [-8.1, -10.43, 44.83], [-3.16, -8.78, 44.5], [-3.12, -8.78, 42.58], [-8.12, -10.43, 41.59], [-4.16, -10.43, 40.6], [-4.13, -10.43, 38.69], [-8.14, -10.43, 38.36], [-4.12, -0.55, 36.55], [-8.13, -10.43, 36.21], [-8.12, -10.42, 34.3], [-7.15, -8.79, 33.26], [-3.25, -8.76, 32.31], [-3.22, -8.74, 30.39], [-4.28, -7.15, 30.03], [-6.05, -7.14, 53.03], [-4.09, -7.14, 52.81], [-4.07, -7.14, 50.87], [-6.1, -7.14, 49.86], [-5.14, -8.79, 48.89], [-5.12, -8.78, 46.97], [-6.15, -7.14, 46.64], [-5.11, -8.78, 44.83], [-6.14, -7.14, 44.5], [-6.1, -7.14, 42.58], [-5.13, -8.78, 41.59], [-7.15, -8.78, 40.6], [-7.11, -8.78, 38.69], [-5.16, -8.78, 38.36], [-4.12, -10.43, 36.55], [-5.15, -8.78, 36.21], [-5.13, -8.79, 34.29], [-4.17, -7.14, 33.32], [-6.19, -7.1, 32.3], [-6.23, -7.09, 30.35], [-7.27, -5.3, 30.15], [-6.05, -0.55, 53.03], [-4.09, -0.55, 52.81], [-4.07, -0.55, 50.87], [-6.1, -0.55, 49.86], [-5.14, -2.2, 48.89], [-5.12, -2.2, 46.97], [-0.18, -0.55, 46.64], [-5.11, -2.19, 44.83], [-0.17, -0.55, 44.5], [-6.1, -0.55, 42.58], [-5.13, -2.19, 41.59], [-1.18, -2.19, 40.6], [-1.14, -2.2, 38.69], [-5.16, -2.2, 38.36], [-4.12, -3.84, 36.55], [-5.15, -2.19, 36.21], [-5.12, -2.18, 34.31], [-4.17, -0.57, 33.32], [-0.23, -0.48, 32.31], [-0.22, -0.4, 30.41], [-4.3, -10.33, 30.05], [-6.05, -10.43, 53.03], [-4.09, -10.43, 52.81], [-4.07, -10.43, 50.87], [-6.1, -10.43, 49.86], [-2.15, -0.55, 48.89], [-2.14, -0.55, 46.97], [-6.15, -10.43, 46.64], [-2.13, -0.55, 44.83], [-6.14, -10.43, 44.5], [-6.1, -10.43, 42.58], [-2.15, -0.55, 41.59], [-4.16, -0.55, 40.6], [-4.13, -0.55, 38.69], [-2.17, -0.55, 38.36], [-1.13, -2.19, 36.55], [-2.16, -0.55, 36.21], [-2.14, -0.56, 34.31], [-4.17, -10.41, 33.33], [-6.19, -10.52, 32.32], [-6.22, -10.58, 30.4], [-7.26, -8.87, 30.24], [-3.07, -2.2, 53.03], [-1.11, -2.2, 52.81], [-1.09, -2.2, 50.87], [-3.12, -2.2, 49.86], [-2.15, -3.85, 48.89], [-2.14, -3.84, 46.97], [-3.17, -2.2, 46.64], [-2.13, -3.84, 44.83], [-3.16, -2.19, 44.5], [-3.12, -2.19, 42.58], [-2.15, -3.84, 41.59], [-4.16, -3.84, 40.6], [-4.13, -3.84, 38.69], [-2.17, -3.84, 38.36], [-7.1, -5.49, 36.55], [-2.16, -3.84, 36.21], [-2.14, -3.85, 34.3], [-1.18, -2.16, 33.33], [-3.21, -2.27, 32.32], [-3.21, -2.36, 30.41], [-4.3, -0.76, 30.1]], "largest_force_eV_per_A": 0.043}, "notes_on_the_results": {"warnings": ["Alone, the slab of CrN has states deep in its gap, as a face that isn't fully reconstructed does. Its bare levels, the dipole and the work may therefore be far from a real surface's, and so may the line-up where the crystals hardly bond."]}, "run_times": ["structure search with the learned potential PET-MAD and D3 (323 atoms): 552 s on 16 vCPUs (Intel Xeon).", "r²SCAN+rVV10 potentials and edges of a bulk crystal in our DFT code, 2 runs (4 to 7 atoms): 5 s each on 16 vCPUs (AMD EPYC).", "HSE06 band edges of a bulk crystal in our DFT code, 2 runs (4 to 7 atoms): 17 to 26 s each on 16 vCPUs (AMD EPYC, Intel Xeon).", "r²SCAN+rVV10 relaxation of a slab in our DFT code, 2 runs (323 atoms): 2,863 to 3,960 s each on 60 vCPUs (Intel Xeon).", "r²SCAN+rVV10 single point of a slab in our DFT code (323 atoms): 603 s on 60 vCPUs (Intel Xeon).", "r²SCAN+rVV10 relaxation of a slab in our DFT code, 2 runs (147 to 176 atoms): 74 to 881 s each on 16 vCPUs (AMD EPYC, Intel Xeon).", "r²SCAN+rVV10 single point of a slab in our DFT code, 2 runs (147 to 176 atoms): 48 to 80 s each on 16 vCPUs (AMD EPYC, Intel Xeon)."]}